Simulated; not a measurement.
{"series": "Adsorption of compounds of Zr on bare NiSi(010), in the setting Pnma, whose b is the shortest axis", "what_changes": "the ligands", "about": "These values are gathered from the members' own records, and the series may have further members that aren't given here. A pair of members is compared in the methods that have both. The methods disagree on it if two put it in opposite orders, each by more than any stated margin, and it's otherwise too close to tell if one is within that margin. Signs are counted likewise. A percentage is null where the mean size is within the margin. Agreement between methods doesn't show that they're right.", "quantities": [{"quantity": "adsorption energy, in eV", "methods_and_checks": ["Plane-wave PAW DFT, with one adsorbate in a periodic slab's cell. A learned potential proposed the poses, r²SCAN+rVV10 relaxed the best, and the other functionals took its lowest structure, which they relaxed again on metals and left as it was elsewhere, so another form may be lower in them. Each value is for the lowest structure found in which the adsorbate stays whole, counted from the clean slab and the free adsorbate, and is negative for binding. A member that reacted in every start, or in effect in its lowest structure, is missing. Reactions weren't searched for and no barrier was calculated, so a member with no remark on a lower product may be only metastable too. Members can also differ in their cell, as each one's coverage shows, and unlike surfaces in their slab's thickness and in how fully they're ended."], "members": [{"member": "ZrCl4", "note": "0.9 per nm²; Zr bonded to the surface's Ni at 2.87 Å, with 2 Ni–Si and 1 Si–Si bonds of the slab opened; counted from a metastable form of the clean slab; its class is unchecked against measurements; its own record has a doubt", "r²SCAN+rVV10": -2.48, "rev-vdW-DF2": -1.96}, {"member": "Zr(NMe2)4", "note": "0.4 per nm²; Zr bonded to the surface's Ni at 2.98 Å, with 2 Zr–N bonds much stretched; counted from a metastable form of the clean slab; its class is unchecked against measurements; its own record has a doubt", "r²SCAN+rVV10": -3.88, "rev-vdW-DF2": -3.33, "vdW-DF2": -1.98}, {"member": "ZrCp(NMe2)3", "note": "0.4 per nm²; N bonded to the surface's Si at 1.84 Å, with 2 Zr–N bonds much stretched; counted from a metastable form of the clean slab; its class is unchecked against measurements; its own record has a doubt", "r²SCAN+rVV10": -3.02, "rev-vdW-DF2": -2.49}, {"member": "Zr(NEtMe)4", "note": "0.4 per nm²; Zr bonded to the surface's Ni at 2.99 Å, with 2 Zr–N bonds much stretched; counted from a metastable form of the clean slab; its class is unchecked against measurements; its own record has a doubt", "r²SCAN+rVV10": -3.59, "rev-vdW-DF2": -3.06, "vdW-DF2": -1.71}], "agreement": {"margin": 0.05, "all methods": {"on_each_member's_sign": {"agree": 4, "disagree": 0}, "on_each_pair's_order": {"agree": 6, "disagree": 0}}, "rev-vdW-DF2 against r²SCAN+rVV10": {"on_each_member's_sign": {"agree": 4, "disagree": 0}, "on_each_pair's_order": {"agree": 6, "disagree": 0}, "mean_difference": 0.532, "mean_absolute_difference_as_percent_of_the_mean_size": 16.4, "mean_absolute_difference_in_changes_between_members_as_percent_of_their_mean_size": 1.9}, "vdW-DF2 against r²SCAN+rVV10": {"on_each_member's_sign": {"agree": 2, "disagree": 0}, "on_each_pair's_order": {"agree": 1, "disagree": 0}, "mean_difference": 1.89, "mean_absolute_difference_as_percent_of_the_mean_size": 50.6, "mean_absolute_difference_in_changes_between_members_as_percent_of_their_mean_size": 6.9}}}]}